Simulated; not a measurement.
{"formula": "PIO4", "space_group": "C2/c", "property": "Bader charges", "method": {"name": "r²SCAN, with Bader's analysis of the density", "program": "our DFT code", "known_error": "In our tests on over 100 crystals, our DFT code's and VASP's mean charges of an element differed by 0.01 e in the median, and by about 0.3 e at most, in perchlorates, where our DFT code's match a calculation with all the electrons."}, "notes": ["A Bader charge is not an oxidation state: in a salt it's usually smaller, and in an alloy it also counts how the atoms share the space.", "Our own script averages the atoms' charges, and gives any maximum of the density on a bond between two like atoms of a non-metal or metalloid to those atoms.", "The values leave out spin–orbit coupling.", "The remaining notes are on the crystal's structure and ground state.", "The gap in r²SCAN is typically 20 to 30% too narrow, by our tests."], "caution": "The crystal's structure or ground state is in some doubt; see the notes after the results.", "values": {"mean_charges_e": {"P": 3.86, "I": 1.78, "O": -1.41}, "mean_basin_volumes_Å3": {"P": 2.9, "I": 24.4, "O": 15.5}}, "structure": {"cell": {"a": 8.704, "b": 4.7, "c": 8.742, "beta": 91.79}, "sites": [["P", "4e", 0, 0.0509, 0.25], ["I", "4c", 0.25, 0.25, 0], ["O", "8f", 0.0365, 0.2432, 0.1121], ["O", "8f", 0.1411, 0.137, 0.7873]], "relaxed_in": "r²SCAN", "starting_structure": "a guess, made by putting other elements into another crystal's structure, and relaxing or resizing it with learned potentials"}, "ground_state": {"method": "r²SCAN", "program": "our DFT code", "energy_above_hull_meV_per_atom": 0, "magnetic_order": "none"}, "notes_on_the_results": {"notes": ["The remaining notes are on the crystal's structure and ground state.", "The crystal's relaxation moved far from the starting structure."]}, "run_times": {"this_property": ["Our DFT code, r²SCAN single point with Bader charges (12 atoms, 243 k-points): 34 s on 4 vCPUs (Intel Xeon)."]}}